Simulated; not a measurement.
{"formula": "Bi6MgNb3O18", "space_group": "P1", "property": "surface energy and band edges", "of": {"face": "(1 0 -1)", "terminations": ["O, with O at 0.28 Å, Bi at 0.56 Å, NbO2 (out of NbO3) at 0.78 Å and BiO at 1.25 Å beneath it as cut", "O (out of NbO3), with Bi at 1.03 Å beneath it as cut"]}, "method": {"name": "r²SCAN on a slab", "program": "dft"}, "notes": ["The cut isn't flat, but goes round some atoms.", "The slab's two sides differ, so its energy and stress are their means, and any pair of numbers is in the order of the terminations.", "The slab is bare and stoichiometric. A learned potential (PET-OMat) chose its cut.", "The values leave out spin–orbit coupling.", "The remaining notes are on the crystal's structure and ground state.", "r²SCAN can choose the wrong magnetic order, or give one to a crystal that really has none."], "caution": "Some of these results are doubtful; see the notes after them.", "structure": {"cell": {"a": 5.419, "b": 5.507, "c": 13.266, "alpha": 90.53, "beta": 101.63, "gamma": 89.78}, "sites": [["Bi", "1a", 0, 0, 0], ["Bi", "1a", 0.0309, 0.5197, 0.196], ["Bi", "1a", 0.2471, 0.5107, 0.623], ["Bi", "1a", 0.4319, 0.4578, 0.9973], ["Bi", "1a", 0.5773, 0.9964, 0.1995], ["Bi", "1a", 0.7494, 0.0205, 0.6192], ["Mg", "1a", 0.332, 0.072, 0.7781], ["Nb", "1a", 0.1611, 0.0618, 0.434], ["Nb", "1a", 0.6564, 0.5651, 0.4313], ["Nb", "1a", 0.8243, 0.5766, 0.7821], ["O", "1a", 0.0106, 0.3143, 0.7251], ["O", "1a", 0.0915, 0.7856, 0.7218], ["O", "1a", 0.2338, 0.2763, 0.103], ["O", "1a", 0.2595, 0.7697, 0.1037], ["O", "1a", 0.3262, 0.0966, 0.9266], ["O", "1a", 0.3262, 0.1236, 0.6029], ["O", "1a", 0.3715, 0.3675, 0.4244], ["O", "1a", 0.4616, 0.8784, 0.4325], ["O", "1a", 0.5168, 0.4064, 0.7727], ["O", "1a", 0.6661, 0.8966, 0.7709], ["O", "1a", 0.6373, 0.6094, 0.6006], ["O", "1a", 0.6685, 0.5882, 0.2958], ["O", "1a", 0.7396, 0.2764, 0.1077], ["O", "1a", 0.7705, 0.7749, 0.1086], ["O", "1a", 0.9125, 0.3148, 0.479], ["O", "1a", 0.977, 0.8007, 0.4851], ["O", "1a", 0.968, 0.5688, 0.9189], ["O", "1a", 1.0097, 0.055, 0.2988]], "relaxed_in": "r²SCAN", "starting_structure": "a guess, made by putting other elements into another crystal's structure, and relaxing or resizing it with learned potentials", "slab": {"atoms": 84, "thickness_A": 15.9, "surface_cell": {"a": 5.51, "b": 13.28, "gamma": 90.4}}}, "values": {"mean_surface_energy_J_per_m2": null, "ionisation_energy_eV": null, "electron_affinity_eV": null}, "ground_state": {"method": "r²SCAN", "program": "dft", "energy_above_hull_meV_per_atom": 24, "magnetic_order": "ferromagnetic", "kind_of_order_is_decided_in_this_method": false}, "notes_on_the_results": {"notes": ["As cut, the slab seems to have an electric field inside, from a polar cut or from charge that passes between its sides, and it wasn't relaxed. Another termination of this face needn't have one. Such a field tilts a slab's levels, and makes its energy depend on its thickness. So its figures are unreliable, and none is given as a value.", "The cut breaks 8.2 Bi–O (2.24 to 2.67 Å), 4.1 Nb–O (1.90 to 2.06 Å) and 1.4 Mg–O (2.07 Å) bonds per nm², besides 2.7 Bi–O (2.76 to 2.95 Å) contacts, for the two new faces together.", "The remaining notes are on the crystal's structure and ground state.", "The magnetic order is undecided, since the lowest states are too close to rank with confidence.", "In r²SCAN, a gap as narrow as this crystal's is often half the real one, or less."], "on_the_method": {"known_error": "None applies, since it gives no value."}}, "run_times": {"this_property": ["The learned potential PET-OMat, first guess at the structure, which DFT may not use (28 atoms): 7 s on 4 vCPUs (AMD EPYC).", "The learned potential PET-OMat, screening and relaxations of candidate slabs, 5 runs: from 2.0 min (at most 96 atoms, 1 face) to 6.6 min (at most 200 atoms, 5 faces) on 16 vCPUs (AMD EPYC), summing to 19 min.", "r²SCAN single point, 33 runs (spin-polarised): from 35 s (28 atoms, 16 k-points, cell with vacuum) to 23 min (112 atoms, 32 k-points, cell with vacuum) on 16 vCPUs, summing to 4.4 h.", "r²SCAN single point, 3 runs (168 atoms, 32 k-points, spin-polarised, cell with vacuum): 24 to 39 min each on 32 vCPUs (Intel Xeon), summing to 94 min.", "r²SCAN relaxation in a fixed cell, 12 runs (spin-polarised, cell with vacuum): from 82 s (28 atoms, 20 k-points, 7 steps) to 41 min (112 atoms, 15 k-points, 17 steps) on 16 vCPUs, summing to 2.2 h.", "r²SCAN relaxation in a fixed cell (168 atoms, 15 k-points, spin-polarised, cell with vacuum, 19 steps): 45 min on 32 vCPUs (Intel Xeon).", "HSE06 single point with band energies (28 atoms, 24 k-points, bands at 4 k-points, spin-polarised): 2.6 min on 16 vCPUs (Intel Xeon).", "PBEsol+U single point (28 atoms, 9 k-points, spin-polarised): 26 s on 4 vCPUs (AMD EPYC).", "HSE06 single point, 4 runs (spin-polarised): from 93 s (28 atoms, 24 k-points) to 20 min (56 atoms, 8 k-points, cell with vacuum) on 16 vCPUs, summing to 41 min.", "HSE06 single point (112 atoms, 6 k-points, spin-polarised, cell with vacuum): 31 min on 32 vCPUs (Intel Xeon).", "r²SCAN single point with band energies, 3 runs (spin-polarised): from 10 s (28 atoms, 24 k-points, bands at 1 k-point) to 21 min (84 atoms, 50 k-points, bands at 22 k-points, cell with vacuum) on 16 vCPUs, summing to 22 min.", "r²SCAN single point with band energies (168 atoms, 32 k-points, bands at 17 k-points, spin-polarised, cell with vacuum): 25 min on 32 vCPUs (Intel Xeon).", "Together these used 233 vCPU-hours.", "These runs were for 8 cuts of its faces together."]}}